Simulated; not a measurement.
{"formula": "ZnAu2O4", "space_group": "I4_1/a", "property": "infrared spectrum", "method": {"name": "r²SCAN, from the harmonic vibrations at Γ and the Born charges", "program": "dft", "known_error": "In our tests of r²SCAN on 200 measured infrared and Raman lines of 41 crystals, half of the frequencies were within 1.6% and nine in ten within 7%, soft ones worst, but no intensity was compared with a measurement."}, "notes": ["By symmetry, the optical modes are 3Ag + 4Bg + 4Eg, seen in Raman spectra alone; 6Au + 6Eu, seen in infrared spectra alone; and 6Bu, seen in neither.", "Only a few kinds of bond are examined in naming a mode's motion, so it may also stretch others.", "The lines are at their harmonic, transverse frequencies. Stability away from Γ wasn't calculated. Intensities are areas, averaged over directions and for a mole of the formula as it's written. A relative one has the largest as 100, and is null where symmetry forbids the line. Brackets give the direction of the field that is absorbed. Only the main shares of the kinetic energy are given.", "The values leave out spin–orbit coupling.", "The remaining notes are on the crystal's structure and ground state.", "The gap of an oxide of Zn, Cd, In or tetravalent Sn in r²SCAN is often half the real one."], "caution": "Some of these results are doubtful; see the notes after them.", "structure": {"origin_choice": 2, "cell": {"a": 5.663, "c": 10.441}, "sites": [["Au", "8c", 0, 0, 0], ["Zn", "4b", 0, 0.25, 0.625], ["O", "16f", 0.1947, 0.0571, 0.8411]], "relaxed_in": "r²SCAN", "starting_structure": "a guess, made by putting other elements into a structure that a learned potential had relaxed, and scaling its cell"}, "values": {"infrared_active_lines": 12, "strongest_line_cm-1": 613, "its_intensity_km_per_mol": 1011, "total_intensity_km_per_mol": 2973, "highest_polar_longitudinal_frequency_cm-1": 671, "lines": [{"frequency_cm-1": 25, "symmetry": "Au (∥ c)", "relative_intensity": 6, "raman_active": false, "kinetic_energy": "Zn 87%"}, {"frequency_cm-1": 39, "symmetry": "Bg", "relative_intensity": null, "raman_active": true, "kinetic_energy": "Zn 96%"}, {"frequency_cm-1": 107, "symmetry": "Bu", "relative_intensity": null, "raman_active": false, "kinetic_energy": "Au 88%"}, {"frequency_cm-1": 122, "symmetry": "Eu (⊥ c)", "relative_intensity": 0, "raman_active": false, "kinetic_energy": "Au 91%"}, {"frequency_cm-1": 139, "symmetry": "Au (∥ c)", "relative_intensity": 0, "raman_active": false, "kinetic_energy": "Au 88%"}, {"frequency_cm-1": 151, "symmetry": "Eu (⊥ c)", "relative_intensity": 11, "raman_active": false, "kinetic_energy": "Au 58%, Zn 39%"}, {"frequency_cm-1": 160, "symmetry": "Eg", "relative_intensity": null, "raman_active": true, "kinetic_energy": "Zn 83%, O 17%"}, {"frequency_cm-1": 168, "symmetry": "Au (∥ c)", "relative_intensity": 0, "raman_active": false, "kinetic_energy": "Au 97%"}, {"frequency_cm-1": 169, "symmetry": "Bu", "relative_intensity": null, "raman_active": false, "kinetic_energy": "Au 96%"}, {"frequency_cm-1": 200, "symmetry": "Eu (⊥ c)", "relative_intensity": 9, "raman_active": false, "kinetic_energy": "Au 52%, Zn 40%"}, {"frequency_cm-1": 227, "symmetry": "Ag", "relative_intensity": null, "raman_active": true, "kinetic_energy": "O 100%"}, {"frequency_cm-1": 236, "symmetry": "Bu", "relative_intensity": null, "raman_active": false, "kinetic_energy": "Au 98%"}, {"frequency_cm-1": 283, "symmetry": "Eg", "relative_intensity": null, "raman_active": true, "kinetic_energy": "O 85%, Zn 15%"}, {"frequency_cm-1": 311, "symmetry": "Bg", "relative_intensity": null, "raman_active": true, "kinetic_energy": "O 96%", "motion": "stretches Zn–O"}, {"frequency_cm-1": 356, "symmetry": "Au (∥ c)", "relative_intensity": 6, "raman_active": false, "kinetic_energy": "O 93%"}, {"frequency_cm-1": 371, "symmetry": "Eu (⊥ c)", "relative_intensity": 20, "raman_active": false, "kinetic_energy": "O 90%"}, {"frequency_cm-1": 390, "symmetry": "Bu", "relative_intensity": null, "raman_active": false, "kinetic_energy": "O 93%"}, {"frequency_cm-1": 464, "symmetry": "Bg", "relative_intensity": null, "raman_active": true, "kinetic_energy": "O 100%", "motion": "stretches Au–O"}, {"frequency_cm-1": 499, "symmetry": "Eg", "relative_intensity": null, "raman_active": true, "kinetic_energy": "O 99%", "motion": "stretches Zn–O and Au–O"}, {"frequency_cm-1": 516, "symmetry": "Ag", "relative_intensity": null, "raman_active": true, "kinetic_energy": "O 100%", "motion": "stretches Au–O and Zn–O"}, {"frequency_cm-1": 547, "symmetry": "Au (∥ c)", "relative_intensity": 5, "raman_active": false, "kinetic_energy": "O 86%", "motion": "stretches Au–O"}, {"frequency_cm-1": 550, "symmetry": "Bu", "relative_intensity": null, "raman_active": false, "kinetic_energy": "O 95%", "motion": "stretches Au–O and Zn–O"}, {"frequency_cm-1": 553, "symmetry": "Eu (⊥ c)", "relative_intensity": 72, "raman_active": false, "kinetic_energy": "O 90%", "motion": "stretches Au–O and Zn–O"}, {"frequency_cm-1": 572, "symmetry": "Ag", "relative_intensity": null, "raman_active": true, "kinetic_energy": "O 100%", "motion": "stretches Au–O"}, {"frequency_cm-1": 589, "symmetry": "Eg", "relative_intensity": null, "raman_active": true, "kinetic_energy": "O 100%", "motion": "stretches Au–O"}, {"frequency_cm-1": 611, "symmetry": "Eu (⊥ c)", "relative_intensity": 66, "raman_active": false, "kinetic_energy": "O 92%", "motion": "stretches Au–O"}, {"frequency_cm-1": 613, "symmetry": "Au (∥ c)", "relative_intensity": 100, "raman_active": false, "kinetic_energy": "O 91%", "motion": "stretches Au–O"}, {"frequency_cm-1": 618, "symmetry": "Bu", "relative_intensity": null, "raman_active": false, "kinetic_energy": "O 94%", "motion": "stretches Au–O"}, {"frequency_cm-1": 622, "symmetry": "Bg", "relative_intensity": null, "raman_active": true, "kinetic_energy": "O 100%", "motion": "stretches Au–O"}]}, "ground_state": {"method": "r²SCAN", "program": "dft", "energy_above_hull_meV_per_atom": 49, "magnetic_order": "none"}, "notes_on_the_results": {"notes": ["The Born charges, as means over directions and each element's atoms, are 2.04 for Au, 2.64 for Zn and −1.68 for O. A line's dipole needn't follow from the mean Born charges, since their principal values run from 0.39 to 2.97 for Au, from 1.99 to 2.96 for Zn and from −2.66 to −0.83 for O.", "The polar mode at 25 cm⁻¹ is so soft that a small error in the forces would move it far.", "The remaining notes are on the crystal's structure and ground state.", "The crystal lies 49 meV per atom above another structure of this formula, one from our own calculations in space group C2/m."]}, "run_times": {"this_property": ["r²SCAN DFPT Γ-point phonons, permittivity and Born charges with their ground state (14 atoms, 5×5×5 k-mesh, further k-points of its own for the field's response): 43 s on 16 vCPUs (AMD EPYC).", "r²SCAN DFPT Γ-point phonons with their ground state (14 atoms, 432 k-points): 75 s on 16 vCPUs (AMD EPYC).", "Together these used 31 vCPU-minutes."]}}